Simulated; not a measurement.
{"series": "Thermal ALD from Mo(C6H6)2 and (CH3)2NNH2", "what_changes": "the film or its face", "about": "These values are gathered from the members' own records, and the series may have further members that aren't given here. A pair of members is compared in the methods that have both. The methods disagree on it if two put it in opposite orders, each by more than any stated margin, and it's otherwise too close to tell if one is within that margin. Signs are counted likewise. A percentage is null where the mean size is within the margin. Agreement between methods doesn't show that they're right.", "quantities": [{"quantity": "the lowest temperature at which one dose of the precursor by itself leaves a C atom a nm² in broken ligands, in K", "methods_and_checks": ["Our own mean-field simulations of thermal ALD on one face of the film, every 25 °C from 50 to 650 °C, with rate constants from plane-wave DFT: rev-vdW-DF2's structures and vibrations, and each functional's single points. Doses are 10 Pa of the precursor for 2 s and 100 Pa of each co-reactant for 10 s. optB88-vdW is close kin to rev-vdW-DF2, and RPBE has no dispersion, which can give a molecule a false barrier to landing. The model has only the film's own surface and buries free carbon only where a quantity says so, so it can miss the decomposition that ends a real window. It assumes that by-products never return, so that an uphill cycle can run, that a dose of Si or B limits itself, and that just one layer of a compound film can react in a cycle, and mixes freely. It also assumes that H and a co-reactant's own species don't crowd the precursor's, though in DFT's layers they do. Many windows rest on that, so a note gives rev-vdW-DF2's value with shared crowding where it differs. Each cycle has its own list of steps, whose choice can change a carbon-bearing precursor's growth hundreds of times, and decide whether there is any. A full layer can jam, since a step's products need their whole size in it, which can give a false lack of growth. Growth can be very sensitive to those sizes: making one residue 7% smaller cut one cycle's a hundredfold, and giving fragments that differ only in H their own sizes, in place of one, moved some onsets by over 200 K, in several functionals alike. Growth counts as the film's where it's near its composition, the precursor doesn't go on depositing with its residues, and no one foreign solid stays favoured, with over one atom a nm² of its foreign elements on the face, through all the doses (in unlimited growth, the precursor's) of the last cycle, or of most of the last ones where they swing. One usually is after some dose, so a real film may be impure. Growth doesn't count as self-limited where a longer dose of the precursor, or of a co-reactant with Al or Zn, was found to raise the deposit steeply, to several layers. All four functionals put every checked deposition from a halide, a carbonyl or RuO4 too far uphill, by about half of its enthalpy's mean size, so a lack of growth, or etching, may be false even where they agree. This model missed our pass mark against published processes (70% of each outcome right, and temperatures within 50 K, better than guessing their median and 75% in order). So did an earlier version, whose cases guided its changes. It ran at its own doses, on flat faces, and is fitted to no case, but wasn't built blind to any. Growth counted, self-limited or not, at any temperature that the paper tried, unless one foreign solid stayed favoured. The figures are rev-vdW-DF2's. Its new cases are too few for a pass. Of 6 processes that grew the metal, it grew it in 3, but all of those are just old cases with one more dose. In 6 that grew an oxide or a nitride, it grew no metal, but nothing else either. For 7 precursors, its temperatures of decomposition were a mean 219 K from the published ones (42% of the absolute temperature; +162 K with its sign), or 120 K (23%; +40 K) if their carbon can become graphite, against 85 K for guessing their median. Many of the published ones are only upper bounds, and one is disputed. On the old cases, which are no test of the changes, it grew the metal in 19 of the 24 that did (RPBE in 4, and rev-vdW-DF2 in 2 if every adsorbate crowds every other), and wrongly in 3 of the 11 that didn't. It was off by 78 K (16%; +58 K) in 18 lowest reported temperatures of growth, against 47 K for guessing, and by 267 K (50%; +255 K) in 8 of decomposition, or 126 K (24%; +37 K) with graphite, against 86 K. Temperatures outside 50 to 650 °C count as those ends, and without graphite 9 of the 15 precursors didn't decompose below 650 °C. Most of the processes that grew the metal burn the ligands of Ru, Rh or Ir, and none confirms the model's growth from a chloride, or of a silicide or an aluminide. The model also missed our pass mark on published processes for Co, Cu, Ni, Pt, W and four nitrides, with no silicide or aluminide among them. They were listed beforehand, but the model was then changed after runs on closely related cycles, and a few weren't calculated. In rev-vdW-DF2 it grew the metal in 13 of 15 that did (7 if every adsorbate crowds every other, and 4 in RPBE), though two of those were only a Cu precursor's own decomposition. The count stayed at 13 until more of nitrogen's steps were added, which made it 14, but that came after these results had been seen, so the gain is no test. It grew the metal in just 2 of 12 more that had been set aside as poorer tests. It grew a conducting nitride in 2 of 10 that did, and only from 450 °C. Of 28 that gave an oxide, another nitride or nothing, it wrongly grew the conductor in 11 (4 with that crowding), and nothing in 14. With O₂ or O₃ as the only co-reactant, all 12 processes of Co, Cu, Ni and W really gave oxides, but it gave the metal in 7. It was off by a mean 122 K (23% of the absolute temperature; +89 K with its sign) in 11 lowest reported temperatures of growth, most of all on the nitrides, against 79 K for guessing their median. In 11 temperatures of decomposition, many only bounds and none on Cu or Ni, it was off by 264 K (51%; +264 K), or 135 K (26%; +84 K) with graphite, against 66 K. Those figures count as 650 °C the 2 that didn't grow below that, and the 7 that didn't decompose (1 with graphite)."], "members": [{"member": "Mo(110)", "note": "Perhaps lower in rev-vdW-DF2, r²SCAN+rVV10, optB88-vdW and RPBE. The precursor's carbon has no sink in the model's main runs, so any that stays shuts the face, and limits the growth by assumption. A lack of deposition by the precursor alone, or a window's upper end, is therefore no sign that it's stable. In the other limit, if its carbon can also become graphite with no barrier, which may be too easy, the precursor alone first goes on depositing at 150 °C in rev-vdW-DF2. Only bare C atoms and chains become graphite, so any other fragments can jam the face, and delay that by over 100 K."}, {"member": "β-Mo₂N(001)", "note": "None up to 923 K in RPBE. Perhaps lower in rev-vdW-DF2, r²SCAN+rVV10 and optB88-vdW. On a nitride the model has only some of the states through which a real cycle may run, and the metal has to lose its halogens and organic ligands before it joins the film. That can decide the outcome, so a lack of growth may be false. The precursor's carbon has no sink in the model's main runs, so any that stays shuts the face, and limits the growth by assumption. A lack of deposition by the precursor alone, or a window's upper end, is therefore no sign that it's stable. In the other limit, if its carbon can also become graphite with no barrier, which may be too easy, the precursor alone first goes on depositing at 350 °C in rev-vdW-DF2. Only bare C atoms and chains become graphite, so any other fragments can jam the face, and delay that by over 100 K. Near or below the simulated amounts of C*, DFT's layers rebuild the face or react, so their saturation is unsure, and a real face may go on reacting."}]}, {"quantity": "the lowest temperature at which the precursor by itself goes on depositing if its carbon can also become graphite with no barrier, in K", "methods_and_checks": ["Our own mean-field simulations of thermal ALD on one face of the film, every 25 °C from 50 to 650 °C, with rate constants from plane-wave DFT: rev-vdW-DF2's structures and vibrations, and each functional's single points. Doses are 10 Pa of the precursor for 2 s and 100 Pa of each co-reactant for 10 s. optB88-vdW is close kin to rev-vdW-DF2, and RPBE has no dispersion, which can give a molecule a false barrier to landing. The model has only the film's own surface and buries free carbon only where a quantity says so, so it can miss the decomposition that ends a real window. It assumes that by-products never return, so that an uphill cycle can run, that a dose of Si or B limits itself, and that just one layer of a compound film can react in a cycle, and mixes freely. It also assumes that H and a co-reactant's own species don't crowd the precursor's, though in DFT's layers they do. Many windows rest on that, so a note gives rev-vdW-DF2's value with shared crowding where it differs. Each cycle has its own list of steps, whose choice can change a carbon-bearing precursor's growth hundreds of times, and decide whether there is any. A full layer can jam, since a step's products need their whole size in it, which can give a false lack of growth. Growth can be very sensitive to those sizes: making one residue 7% smaller cut one cycle's a hundredfold, and giving fragments that differ only in H their own sizes, in place of one, moved some onsets by over 200 K, in several functionals alike. Growth counts as the film's where it's near its composition, the precursor doesn't go on depositing with its residues, and no one foreign solid stays favoured, with over one atom a nm² of its foreign elements on the face, through all the doses (in unlimited growth, the precursor's) of the last cycle, or of most of the last ones where they swing. One usually is after some dose, so a real film may be impure. Growth doesn't count as self-limited where a longer dose of the precursor, or of a co-reactant with Al or Zn, was found to raise the deposit steeply, to several layers. All four functionals put every checked deposition from a halide, a carbonyl or RuO4 too far uphill, by about half of its enthalpy's mean size, so a lack of growth, or etching, may be false even where they agree. This model missed our pass mark against published processes (70% of each outcome right, and temperatures within 50 K, better than guessing their median and 75% in order). So did an earlier version, whose cases guided its changes. It ran at its own doses, on flat faces, and is fitted to no case, but wasn't built blind to any. Growth counted, self-limited or not, at any temperature that the paper tried, unless one foreign solid stayed favoured. The figures are rev-vdW-DF2's. Its new cases are too few for a pass. Of 6 processes that grew the metal, it grew it in 3, but all of those are just old cases with one more dose. In 6 that grew an oxide or a nitride, it grew no metal, but nothing else either. For 7 precursors, its temperatures of decomposition were a mean 219 K from the published ones (42% of the absolute temperature; +162 K with its sign), or 120 K (23%; +40 K) if their carbon can become graphite, against 85 K for guessing their median. Many of the published ones are only upper bounds, and one is disputed. On the old cases, which are no test of the changes, it grew the metal in 19 of the 24 that did (RPBE in 4, and rev-vdW-DF2 in 2 if every adsorbate crowds every other), and wrongly in 3 of the 11 that didn't. It was off by 78 K (16%; +58 K) in 18 lowest reported temperatures of growth, against 47 K for guessing, and by 267 K (50%; +255 K) in 8 of decomposition, or 126 K (24%; +37 K) with graphite, against 86 K. Temperatures outside 50 to 650 °C count as those ends, and without graphite 9 of the 15 precursors didn't decompose below 650 °C. Most of the processes that grew the metal burn the ligands of Ru, Rh or Ir, and none confirms the model's growth from a chloride, or of a silicide or an aluminide. The model also missed our pass mark on published processes for Co, Cu, Ni, Pt, W and four nitrides, with no silicide or aluminide among them. They were listed beforehand, but the model was then changed after runs on closely related cycles, and a few weren't calculated. In rev-vdW-DF2 it grew the metal in 13 of 15 that did (7 if every adsorbate crowds every other, and 4 in RPBE), though two of those were only a Cu precursor's own decomposition. The count stayed at 13 until more of nitrogen's steps were added, which made it 14, but that came after these results had been seen, so the gain is no test. It grew the metal in just 2 of 12 more that had been set aside as poorer tests. It grew a conducting nitride in 2 of 10 that did, and only from 450 °C. Of 28 that gave an oxide, another nitride or nothing, it wrongly grew the conductor in 11 (4 with that crowding), and nothing in 14. With O₂ or O₃ as the only co-reactant, all 12 processes of Co, Cu, Ni and W really gave oxides, but it gave the metal in 7. It was off by a mean 122 K (23% of the absolute temperature; +89 K with its sign) in 11 lowest reported temperatures of growth, most of all on the nitrides, against 79 K for guessing their median. In 11 temperatures of decomposition, many only bounds and none on Cu or Ni, it was off by 264 K (51%; +264 K), or 135 K (26%; +84 K) with graphite, against 66 K. Those figures count as 650 °C the 2 that didn't grow below that, and the 7 that didn't decompose (1 with graphite)."], "members": [{"member": "Mo(110)", "note": "Perhaps lower in RPBE. The precursor's carbon has no sink in the model's main runs, so any that stays shuts the face, and limits the growth by assumption. A lack of deposition by the precursor alone, or a window's upper end, is therefore no sign that it's stable. In the other limit, if its carbon can also become graphite with no barrier, which may be too easy, the precursor alone first goes on depositing at 150 °C in rev-vdW-DF2. Only bare C atoms and chains become graphite, so any other fragments can jam the face, and delay that by over 100 K.", "rev-vdW-DF2": 423.0, "r²SCAN+rVV10": 423.0, "optB88-vdW": 423.0}, {"member": "β-Mo₂N(001)", "note": "No temperature can be given in RPBE. With shared crowding, 673 K. On a nitride the model has only some of the states through which a real cycle may run, and the metal has to lose its halogens and organic ligands before it joins the film. That can decide the outcome, so a lack of growth may be false. The precursor's carbon has no sink in the model's main runs, so any that stays shuts the face, and limits the growth by assumption. A lack of deposition by the precursor alone, or a window's upper end, is therefore no sign that it's stable. In the other limit, if its carbon can also become graphite with no barrier, which may be too easy, the precursor alone first goes on depositing at 350 °C in rev-vdW-DF2. Only bare C atoms and chains become graphite, so any other fragments can jam the face, and delay that by over 100 K. Near or below the simulated amounts of C*, DFT's layers rebuild the face or react, so their saturation is unsure, and a real face may go on reacting.", "rev-vdW-DF2": 623.0, "r²SCAN+rVV10": 698.0, "optB88-vdW": 623.0}]}, {"quantity": "the width of the film's window of self-limited growth up to 400 °C, in K (25 for each temperature in it)", "methods_and_checks": ["Our own mean-field simulations of thermal ALD on one face of the film, every 25 °C from 50 to 650 °C, with rate constants from plane-wave DFT: rev-vdW-DF2's structures and vibrations, and each functional's single points. Doses are 10 Pa of the precursor for 2 s and 100 Pa of each co-reactant for 10 s. optB88-vdW is close kin to rev-vdW-DF2, and RPBE has no dispersion, which can give a molecule a false barrier to landing. The model has only the film's own surface and buries free carbon only where a quantity says so, so it can miss the decomposition that ends a real window. It assumes that by-products never return, so that an uphill cycle can run, that a dose of Si or B limits itself, and that just one layer of a compound film can react in a cycle, and mixes freely. It also assumes that H and a co-reactant's own species don't crowd the precursor's, though in DFT's layers they do. Many windows rest on that, so a note gives rev-vdW-DF2's value with shared crowding where it differs. Each cycle has its own list of steps, whose choice can change a carbon-bearing precursor's growth hundreds of times, and decide whether there is any. A full layer can jam, since a step's products need their whole size in it, which can give a false lack of growth. Growth can be very sensitive to those sizes: making one residue 7% smaller cut one cycle's a hundredfold, and giving fragments that differ only in H their own sizes, in place of one, moved some onsets by over 200 K, in several functionals alike. Growth counts as the film's where it's near its composition, the precursor doesn't go on depositing with its residues, and no one foreign solid stays favoured, with over one atom a nm² of its foreign elements on the face, through all the doses (in unlimited growth, the precursor's) of the last cycle, or of most of the last ones where they swing. One usually is after some dose, so a real film may be impure. Growth doesn't count as self-limited where a longer dose of the precursor, or of a co-reactant with Al or Zn, was found to raise the deposit steeply, to several layers. All four functionals put every checked deposition from a halide, a carbonyl or RuO4 too far uphill, by about half of its enthalpy's mean size, so a lack of growth, or etching, may be false even where they agree. This model missed our pass mark against published processes (70% of each outcome right, and temperatures within 50 K, better than guessing their median and 75% in order). So did an earlier version, whose cases guided its changes. It ran at its own doses, on flat faces, and is fitted to no case, but wasn't built blind to any. Growth counted, self-limited or not, at any temperature that the paper tried, unless one foreign solid stayed favoured. The figures are rev-vdW-DF2's. Its new cases are too few for a pass. Of 6 processes that grew the metal, it grew it in 3, but all of those are just old cases with one more dose. In 6 that grew an oxide or a nitride, it grew no metal, but nothing else either. For 7 precursors, its temperatures of decomposition were a mean 219 K from the published ones (42% of the absolute temperature; +162 K with its sign), or 120 K (23%; +40 K) if their carbon can become graphite, against 85 K for guessing their median. Many of the published ones are only upper bounds, and one is disputed. On the old cases, which are no test of the changes, it grew the metal in 19 of the 24 that did (RPBE in 4, and rev-vdW-DF2 in 2 if every adsorbate crowds every other), and wrongly in 3 of the 11 that didn't. It was off by 78 K (16%; +58 K) in 18 lowest reported temperatures of growth, against 47 K for guessing, and by 267 K (50%; +255 K) in 8 of decomposition, or 126 K (24%; +37 K) with graphite, against 86 K. Temperatures outside 50 to 650 °C count as those ends, and without graphite 9 of the 15 precursors didn't decompose below 650 °C. Most of the processes that grew the metal burn the ligands of Ru, Rh or Ir, and none confirms the model's growth from a chloride, or of a silicide or an aluminide. The model also missed our pass mark on published processes for Co, Cu, Ni, Pt, W and four nitrides, with no silicide or aluminide among them. They were listed beforehand, but the model was then changed after runs on closely related cycles, and a few weren't calculated. In rev-vdW-DF2 it grew the metal in 13 of 15 that did (7 if every adsorbate crowds every other, and 4 in RPBE), though two of those were only a Cu precursor's own decomposition. The count stayed at 13 until more of nitrogen's steps were added, which made it 14, but that came after these results had been seen, so the gain is no test. It grew the metal in just 2 of 12 more that had been set aside as poorer tests. It grew a conducting nitride in 2 of 10 that did, and only from 450 °C. Of 28 that gave an oxide, another nitride or nothing, it wrongly grew the conductor in 11 (4 with that crowding), and nothing in 14. With O₂ or O₃ as the only co-reactant, all 12 processes of Co, Cu, Ni and W really gave oxides, but it gave the metal in 7. It was off by a mean 122 K (23% of the absolute temperature; +89 K with its sign) in 11 lowest reported temperatures of growth, most of all on the nitrides, against 79 K for guessing their median. In 11 temperatures of decomposition, many only bounds and none on Cu or Ni, it was off by 264 K (51%; +264 K), or 135 K (26%; +84 K) with graphite, against 66 K. Those figures count as 650 °C the 2 that didn't grow below that, and the 7 that didn't decompose (1 with graphite)."], "members": [{"member": "Mo(110)", "note": "The precursor's carbon has no sink in the model's main runs, so any that stays shuts the face, and limits the growth by assumption. A lack of deposition by the precursor alone, or a window's upper end, is therefore no sign that it's stable. In the other limit, if its carbon can also become graphite with no barrier, which may be too easy, the precursor alone first goes on depositing at 150 °C in rev-vdW-DF2. Only bare C atoms and chains become graphite, so any other fragments can jam the face, and delay that by over 100 K.", "rev-vdW-DF2": 0.0, "r²SCAN+rVV10": 0.0, "optB88-vdW": 0.0, "RPBE": 0.0}, {"member": "β-Mo₂N(001)", "note": "On a nitride the model has only some of the states through which a real cycle may run, and the metal has to lose its halogens and organic ligands before it joins the film. That can decide the outcome, so a lack of growth may be false. The precursor's carbon has no sink in the model's main runs, so any that stays shuts the face, and limits the growth by assumption. A lack of deposition by the precursor alone, or a window's upper end, is therefore no sign that it's stable. In the other limit, if its carbon can also become graphite with no barrier, which may be too easy, the precursor alone first goes on depositing at 350 °C in rev-vdW-DF2. Only bare C atoms and chains become graphite, so any other fragments can jam the face, and delay that by over 100 K. Near or below the simulated amounts of C*, DFT's layers rebuild the face or react, so their saturation is unsure, and a real face may go on reacting.", "rev-vdW-DF2": 0.0, "r²SCAN+rVV10": 0.0, "optB88-vdW": 0.0, "RPBE": 0.0}], "agreement": {"margin": 25.0, "all methods but RPBE": {"on_each_member's_sign": {"agree": 0, "disagree": 0, "too_close_to_tell": 2}, "on_each_pair's_order": {"agree": 0, "disagree": 0, "too_close_to_tell": 1}}, "all methods": {"on_each_member's_sign": {"agree": 0, "disagree": 0, "too_close_to_tell": 2}, "on_each_pair's_order": {"agree": 0, "disagree": 0, "too_close_to_tell": 1}}, "r²SCAN+rVV10 against rev-vdW-DF2": {"on_each_member's_sign": {"agree": 0, "disagree": 0, "too_close_to_tell": 2}, "on_each_pair's_order": {"agree": 0, "disagree": 0, "too_close_to_tell": 1}, "mean_difference": 0.0, "mean_absolute_difference_as_percent_of_the_mean_size": null, "mean_absolute_difference_in_changes_between_members_as_percent_of_their_mean_size": null}, "optB88-vdW against rev-vdW-DF2": {"on_each_member's_sign": {"agree": 0, "disagree": 0, "too_close_to_tell": 2}, "on_each_pair's_order": {"agree": 0, "disagree": 0, "too_close_to_tell": 1}, "mean_difference": 0.0, "mean_absolute_difference_as_percent_of_the_mean_size": null, "mean_absolute_difference_in_changes_between_members_as_percent_of_their_mean_size": null}, "RPBE against rev-vdW-DF2": {"on_each_member's_sign": {"agree": 0, "disagree": 0, "too_close_to_tell": 2}, "on_each_pair's_order": {"agree": 0, "disagree": 0, "too_close_to_tell": 1}, "mean_difference": 0.0, "mean_absolute_difference_as_percent_of_the_mean_size": null, "mean_absolute_difference_in_changes_between_members_as_percent_of_their_mean_size": null}}}]}